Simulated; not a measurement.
{"series": "Clusters of 3 atoms on monolayer MoSe₂", "what_changes": "the metal", "about": "These values are gathered from the members' own records, and the series may have further members that aren't given here. A pair of members is compared in the methods that have both. The methods disagree on it if two put it in opposite orders, each by more than any stated margin, and it's otherwise too close to tell if one is within that margin. Signs are counted likewise. A percentage is null where the mean size is within the margin. Agreement between methods doesn't show that they're right.", "quantities": [{"quantity": "heaped less flat, for the whole cluster (positive if flat is lower), in eV", "methods_and_checks": ["Slab DFT in our DFT code, on the lowest flat and heaped clusters that a search with learned potentials and DFT found. Each semilocal method relaxed those, and any hybrid's or VASP's values are single points. A positive binding is a gain. One that breaks or much stretches a bond of the slab counts as reacted, and is used only where no other was found, or where most clusters react. A cluster is heaped if an atom sits on top of others, or stands over 1.2 Å above one and clearly further from the slab, so an upright one counts. Any other is called flat, and can be tilted, puckered or even three-dimensional. Either may be a saddle. This method missed our own marks against measurements. In r²SCAN+rVV10, dimers' binding on metals had a median error of 47% (0.09 eV; always guessing the measured median gives 34%), too strong in 6 of 14, with the right sign in 10 of 11 changes over 0.1 eV. Lone atoms' binding, nearly all on metals, had a median error of 26% (0.53 eV; always guessing the measured median gives 15%), too strong in 21 of 26, with the right sign in 48 of 62 changes over 0.1 eV. Whether the flat cluster of six is the lower gave the observed wetting in 50 of 59 pairs, and wrongly said 'wets' in 9 and 'does not wet' in 0, while guessing that metals alone are wetted gets 50. No nitride, silica or passivated face was among these. The search can miss a form's lowest cluster, and the slab, its mesh or a sheet's cell can be too small. A search of twice the effort from another seed, on 25 random pairs whose surface mostly stays intact, ended over 0.1 eV lower for 8 of 129 structures and as much higher for 1 (by at most 1.2 eV, or 11% of that one's binding against free atoms). It found 6 forms that the first hadn't, and missed 3. With a denser mesh (and a metal one layer thicker) or a wider sheet, the binding per atom of 12 clusters of four against free atoms moved by at most 0.09 eV (2%). Heaped less flat moved by at most 0.11 eV (10% of its mean size), but for one case whose new search missed the lowest heap, by 2.0 eV."], "members": [{"member": "Ag", "note": "Its own record lists doubts.", "r²SCAN+rVV10": -0.21, "PBEsol": -0.27, "rev-vdW-DF2": -0.23}, {"member": "Al", "note": "Its own record lists doubts.", "r²SCAN+rVV10": 0.28, "PBEsol": 0.15, "rev-vdW-DF2": 0.26}, {"member": "Bi", "note": "Its own record lists doubts.", "r²SCAN+rVV10": 1.03, "PBEsol": 1.26, "rev-vdW-DF2": 1.21}, {"member": "Co", "note": "Its flat form's atoms differ in height by 1.0 Å, so that form isn't a level layer. A reacted structure lies 2.4 eV lower in r²SCAN+rVV10. Its own record lists doubts.", "r²SCAN+rVV10": -0.09, "PBEsol": 0.09, "rev-vdW-DF2": -0.11}, {"member": "Cu", "r²SCAN+rVV10": -0.29, "PBEsol": -0.39, "rev-vdW-DF2": -0.26}, {"member": "Fe", "note": "Its flat form's atoms differ in height by 1.2 Å, so that form isn't a level layer. A reacted structure lies 3.1 eV lower in r²SCAN+rVV10. Its own record lists doubts.", "r²SCAN+rVV10": -0.04, "PBEsol": -0.06, "rev-vdW-DF2": -0.1}, {"member": "In", "note": "Its own record lists doubts.", "r²SCAN+rVV10": 0.4, "PBEsol": 0.36, "rev-vdW-DF2": 0.42}, {"member": "Ir", "note": "Its flat form's atoms differ in height by 0.9 Å, so that form isn't a level layer. Its own record lists doubts.", "r²SCAN+rVV10": -0.69, "PBEsol": -0.71, "rev-vdW-DF2": -0.6}, {"member": "Mg", "r²SCAN+rVV10": 0.5, "PBEsol": 0.56, "rev-vdW-DF2": 0.44}, {"member": "Mn", "note": "A reacted structure lies 2.0 eV lower in r²SCAN+rVV10. Its own record lists doubts.", "r²SCAN+rVV10": 0.1, "PBEsol": -0.3, "rev-vdW-DF2": -0.35}, {"member": "Mo", "note": "Its flat form's atoms differ in height by 1.1 Å, so that form isn't a level layer. A reacted structure lies 3.5 eV lower in r²SCAN+rVV10. In PBEsol and rev-vdW-DF2 its lone adatom is another, from a wider search. Its own record lists doubts.", "r²SCAN+rVV10": 0.09, "PBEsol": 0.14, "rev-vdW-DF2": 0.02}, {"member": "Nb", "note": "Its own record lists doubts.", "r²SCAN+rVV10": 1.42, "PBEsol": 1.62, "rev-vdW-DF2": 1.24}, {"member": "Ni", "note": "A reacted structure lies 1.5 eV lower in r²SCAN+rVV10. Its own record lists doubts.", "r²SCAN+rVV10": 0.47, "PBEsol": 0.89, "rev-vdW-DF2": 0.56}, {"member": "Pd", "note": "Its own record lists doubts.", "r²SCAN+rVV10": 1.41, "PBEsol": 1.68, "rev-vdW-DF2": 1.24}, {"member": "Pt", "note": "Its own record lists doubts.", "r²SCAN+rVV10": -0.57, "PBEsol": -0.86, "rev-vdW-DF2": -0.71}, {"member": "Re", "note": "A reacted structure lies 2.5 eV lower in r²SCAN+rVV10. Its own record lists doubts.", "r²SCAN+rVV10": -0.97, "PBEsol": -1.57, "rev-vdW-DF2": -1.24}, {"member": "Rh", "note": "A reacted structure lies 1.4 eV lower in r²SCAN+rVV10. Its own record lists doubts.", "r²SCAN+rVV10": 0.22, "PBEsol": 0.47, "rev-vdW-DF2": 0.17}, {"member": "Ru", "note": "Its own record lists doubts.", "r²SCAN+rVV10": -0.24, "PBEsol": 0.38, "rev-vdW-DF2": 0.06}, {"member": "Sn", "note": "Its own record lists doubts.", "r²SCAN+rVV10": 0.31, "PBEsol": 0.14, "rev-vdW-DF2": 0.17}, {"member": "Ta", "note": "A reacted structure lies 5.4 eV lower in r²SCAN+rVV10. Its own record lists doubts.", "r²SCAN+rVV10": 1.08, "PBEsol": 1.26, "rev-vdW-DF2": 1.0}, {"member": "Ti", "note": "A reacted structure lies 3.1 eV lower in r²SCAN+rVV10. Its own record lists doubts.", "r²SCAN+rVV10": 2.25, "rev-vdW-DF2": 2.3}, {"member": "W", "note": "Its flat form's atoms differ in height by 1.0 Å, so that form isn't a level layer. A reacted structure lies 2.1 eV lower in r²SCAN+rVV10. Its own record lists doubts.", "r²SCAN+rVV10": 0.07, "PBEsol": 0.14, "rev-vdW-DF2": 0.08}, {"member": "Zn", "note": "Its heaped form is an upright chain, and not a compact mound.", "r²SCAN+rVV10": 0.74, "PBEsol": 0.7}], "agreement": {"margin": 0.05, "all methods": {"on_each_member's_sign": {"agree": 18, "disagree": 3}, "on_each_pair's_order": {"agree": 214, "disagree": 16, "too_close_to_tell": 22}}, "PBEsol against r²SCAN+rVV10": {"on_each_member's_sign": {"agree": 18, "disagree": 3, "too_close_to_tell": 1}, "on_each_pair's_order": {"agree": 198, "disagree": 14, "too_close_to_tell": 19}, "mean_difference": 0.03, "mean_absolute_difference_as_percent_of_the_mean_size": 39.2, "mean_absolute_difference_in_changes_between_members_as_percent_of_their_mean_size": 41.3}, "rev-vdW-DF2 against r²SCAN+rVV10": {"on_each_member's_sign": {"agree": 18}, "on_each_pair's_order": {"agree": 206, "disagree": 8, "too_close_to_tell": 17}, "mean_difference": -0.0436, "mean_absolute_difference_as_percent_of_the_mean_size": 19.6, "mean_absolute_difference_in_changes_between_members_as_percent_of_their_mean_size": 19.8}}}, {"quantity": "binding per atom, against lone adatoms, in eV", "methods_and_checks": ["Slab DFT in our DFT code, on the lowest flat and heaped clusters that a search with learned potentials and DFT found. Each semilocal method relaxed those, and any hybrid's or VASP's values are single points. A positive binding is a gain. One that breaks or much stretches a bond of the slab counts as reacted, and is used only where no other was found, or where most clusters react. A cluster is heaped if an atom sits on top of others, or stands over 1.2 Å above one and clearly further from the slab, so an upright one counts. Any other is called flat, and can be tilted, puckered or even three-dimensional. Either may be a saddle. This method missed our own marks against measurements. In r²SCAN+rVV10, dimers' binding on metals had a median error of 47% (0.09 eV; always guessing the measured median gives 34%), too strong in 6 of 14, with the right sign in 10 of 11 changes over 0.1 eV. Lone atoms' binding, nearly all on metals, had a median error of 26% (0.53 eV; always guessing the measured median gives 15%), too strong in 21 of 26, with the right sign in 48 of 62 changes over 0.1 eV. Whether the flat cluster of six is the lower gave the observed wetting in 50 of 59 pairs, and wrongly said 'wets' in 9 and 'does not wet' in 0, while guessing that metals alone are wetted gets 50. No nitride, silica or passivated face was among these. The search can miss a form's lowest cluster, and the slab, its mesh or a sheet's cell can be too small. A search of twice the effort from another seed, on 25 random pairs whose surface mostly stays intact, ended over 0.1 eV lower for 8 of 129 structures and as much higher for 1 (by at most 1.2 eV, or 11% of that one's binding against free atoms). It found 6 forms that the first hadn't, and missed 3. With a denser mesh (and a metal one layer thicker) or a wider sheet, the binding per atom of 12 clusters of four against free atoms moved by at most 0.09 eV (2%). Heaped less flat moved by at most 0.11 eV (10% of its mean size), but for one case whose new search missed the lowest heap, by 2.0 eV."], "members": [{"member": "Ag", "note": "Its own record lists doubts.", "r²SCAN+rVV10": 0.71, "PBEsol": 0.72, "rev-vdW-DF2": 0.67}, {"member": "Al", "note": "Its own record lists doubts.", "r²SCAN+rVV10": 0.47, "PBEsol": 0.41, "rev-vdW-DF2": 0.37}, {"member": "Au", "r²SCAN+rVV10": 1.02, "PBEsol": 0.96, "rev-vdW-DF2": 0.92}, {"member": "Bi", "note": "Its own record lists doubts.", "r²SCAN+rVV10": 1.39, "PBEsol": 1.68, "rev-vdW-DF2": 1.59}, {"member": "Co", "note": "Its flat form's atoms differ in height by 1.0 Å, so that form isn't a level layer. A reacted structure lies 2.4 eV lower in r²SCAN+rVV10. Its own record lists doubts.", "r²SCAN+rVV10": 0.44, "PBEsol": 0.41, "rev-vdW-DF2": 0.45}, {"member": "Cu", "r²SCAN+rVV10": 0.55, "PBEsol": 0.56, "rev-vdW-DF2": 0.63}, {"member": "Fe", "note": "Its flat form's atoms differ in height by 1.2 Å, so that form isn't a level layer. A reacted structure lies 3.1 eV lower in r²SCAN+rVV10. Its own record lists doubts.", "r²SCAN+rVV10": 0.55, "PBEsol": 0.59, "rev-vdW-DF2": 0.68}, {"member": "In", "note": "Its own record lists doubts.", "r²SCAN+rVV10": 0.32, "PBEsol": 0.37, "rev-vdW-DF2": 0.31}, {"member": "Ir", "note": "Its flat form's atoms differ in height by 0.9 Å, so that form isn't a level layer. Its own record lists doubts.", "r²SCAN+rVV10": 1.08, "PBEsol": 1.04, "rev-vdW-DF2": 1.08}, {"member": "Mg", "r²SCAN+rVV10": 0.36, "PBEsol": 0.35, "rev-vdW-DF2": 0.24}, {"member": "Mn", "note": "A reacted structure lies 2.0 eV lower in r²SCAN+rVV10. Its own record lists doubts.", "r²SCAN+rVV10": 0.59}, {"member": "Mo", "note": "Its flat form's atoms differ in height by 1.1 Å, so that form isn't a level layer. A reacted structure lies 3.5 eV lower in r²SCAN+rVV10. In PBEsol and rev-vdW-DF2 its lone adatom is another, from a wider search. Its own record lists doubts.", "PBEsol": 2.04, "rev-vdW-DF2": 2.03}, {"member": "Nb", "note": "Its own record lists doubts.", "r²SCAN+rVV10": 1.53}, {"member": "Ni", "note": "A reacted structure lies 1.5 eV lower in r²SCAN+rVV10. Its own record lists doubts.", "r²SCAN+rVV10": 0.04, "PBEsol": 0.05, "rev-vdW-DF2": 0.04}, {"member": "Pd", "note": "Its own record lists doubts.", "r²SCAN+rVV10": 0.17, "PBEsol": 0.16, "rev-vdW-DF2": 0.18}, {"member": "Pt", "note": "Its own record lists doubts.", "r²SCAN+rVV10": 0.56, "PBEsol": 0.49, "rev-vdW-DF2": 0.58}, {"member": "Re", "note": "A reacted structure lies 2.5 eV lower in r²SCAN+rVV10. Its own record lists doubts.", "r²SCAN+rVV10": 2.22, "PBEsol": 2.51, "rev-vdW-DF2": 2.48}, {"member": "Rh", "note": "A reacted structure lies 1.4 eV lower in r²SCAN+rVV10. Its own record lists doubts.", "r²SCAN+rVV10": 0.46, "PBEsol": 0.5, "rev-vdW-DF2": 0.46}, {"member": "Ru", "note": "Its own record lists doubts.", "PBEsol": 1.0, "rev-vdW-DF2": 0.93}, {"member": "Sb", "note": "In PBEsol its lone adatom is another, from a wider search. Its own record lists doubts.", "r²SCAN+rVV10": 1.68, "PBEsol": 1.87, "rev-vdW-DF2": 1.8}, {"member": "Sn", "note": "Its own record lists doubts.", "r²SCAN+rVV10": 1.15, "PBEsol": 1.3, "rev-vdW-DF2": 1.17}, {"member": "Ta", "note": "A reacted structure lies 5.4 eV lower in r²SCAN+rVV10. Its own record lists doubts.", "r²SCAN+rVV10": 2.07}, {"member": "Ti", "note": "A reacted structure lies 3.1 eV lower in r²SCAN+rVV10. Its own record lists doubts.", "r²SCAN+rVV10": 1.01}, {"member": "W", "note": "Its flat form's atoms differ in height by 1.0 Å, so that form isn't a level layer. A reacted structure lies 2.1 eV lower in r²SCAN+rVV10. Its own record lists doubts.", "r²SCAN+rVV10": 2.11}, {"member": "Zn", "note": "Its heaped form is an upright chain, and not a compact mound.", "r²SCAN+rVV10": 0.27, "PBEsol": 0.28, "rev-vdW-DF2": 0.13}]}, {"quantity": "energy per atom over the bulk metal, in eV", "methods_and_checks": ["Slab DFT in our DFT code, on the lowest flat and heaped clusters that a search with learned potentials and DFT found. Each semilocal method relaxed those, and any hybrid's or VASP's values are single points. A positive binding is a gain. One that breaks or much stretches a bond of the slab counts as reacted, and is used only where no other was found, or where most clusters react. A cluster is heaped if an atom sits on top of others, or stands over 1.2 Å above one and clearly further from the slab, so an upright one counts. Any other is called flat, and can be tilted, puckered or even three-dimensional. Either may be a saddle. This method missed our own marks against measurements. In r²SCAN+rVV10, dimers' binding on metals had a median error of 47% (0.09 eV; always guessing the measured median gives 34%), too strong in 6 of 14, with the right sign in 10 of 11 changes over 0.1 eV. Lone atoms' binding, nearly all on metals, had a median error of 26% (0.53 eV; always guessing the measured median gives 15%), too strong in 21 of 26, with the right sign in 48 of 62 changes over 0.1 eV. Whether the flat cluster of six is the lower gave the observed wetting in 50 of 59 pairs, and wrongly said 'wets' in 9 and 'does not wet' in 0, while guessing that metals alone are wetted gets 50. No nitride, silica or passivated face was among these. The search can miss a form's lowest cluster, and the slab, its mesh or a sheet's cell can be too small. A search of twice the effort from another seed, on 25 random pairs whose surface mostly stays intact, ended over 0.1 eV lower for 8 of 129 structures and as much higher for 1 (by at most 1.2 eV, or 11% of that one's binding against free atoms). It found 6 forms that the first hadn't, and missed 3. With a denser mesh (and a metal one layer thicker) or a wider sheet, the binding per atom of 12 clusters of four against free atoms moved by at most 0.09 eV (2%). Heaped less flat moved by at most 0.11 eV (10% of its mean size), but for one case whose new search missed the lowest heap, by 2.0 eV."], "members": [{"member": "Ag", "note": "Its own record lists doubts.", "r²SCAN+rVV10": 1.62, "PBEsol": 1.55, "rev-vdW-DF2": 1.4}, {"member": "Al", "note": "Its own record lists doubts.", "r²SCAN+rVV10": 1.89, "PBEsol": 1.86, "rev-vdW-DF2": 1.61}, {"member": "Au", "r²SCAN+rVV10": 1.76, "PBEsol": 1.67, "rev-vdW-DF2": 1.51}, {"member": "Co", "note": "Its flat form's atoms differ in height by 1.0 Å, so that form isn't a level layer. A reacted structure lies 2.4 eV lower in r²SCAN+rVV10. Its own record lists doubts.", "r²SCAN+rVV10": 2.46, "PBEsol": 2.48}, {"member": "Cu", "r²SCAN+rVV10": 1.96, "PBEsol": 1.88, "rev-vdW-DF2": 1.72}, {"member": "Fe", "note": "Its flat form's atoms differ in height by 1.2 Å, so that form isn't a level layer. A reacted structure lies 3.1 eV lower in r²SCAN+rVV10. Its own record lists doubts.", "PBEsol": 2.66, "rev-vdW-DF2": 2.5}, {"member": "Ir", "note": "Its flat form's atoms differ in height by 0.9 Å, so that form isn't a level layer. Its own record lists doubts.", "r²SCAN+rVV10": 3.61, "PBEsol": 3.58, "rev-vdW-DF2": 3.47}, {"member": "Mg", "r²SCAN+rVV10": 1.04, "PBEsol": 0.93}, {"member": "Mo", "note": "Its flat form's atoms differ in height by 1.1 Å, so that form isn't a level layer. A reacted structure lies 3.5 eV lower in r²SCAN+rVV10. In PBEsol and rev-vdW-DF2 its lone adatom is another, from a wider search. Its own record lists doubts.", "r²SCAN+rVV10": 3.65, "PBEsol": 3.63, "rev-vdW-DF2": 3.51}, {"member": "Nb", "note": "Its own record lists doubts.", "r²SCAN+rVV10": 3.06, "PBEsol": 3.02, "rev-vdW-DF2": 2.99}, {"member": "Ni", "note": "A reacted structure lies 1.5 eV lower in r²SCAN+rVV10. Its own record lists doubts.", "r²SCAN+rVV10": 1.97, "PBEsol": 1.82, "rev-vdW-DF2": 1.83}, {"member": "Pd", "note": "Its own record lists doubts.", "r²SCAN+rVV10": 1.79, "PBEsol": 1.69, "rev-vdW-DF2": 1.68}, {"member": "Pt", "note": "Its own record lists doubts.", "r²SCAN+rVV10": 2.58, "rev-vdW-DF2": 2.38}, {"member": "Re", "note": "A reacted structure lies 2.5 eV lower in r²SCAN+rVV10. Its own record lists doubts.", "r²SCAN+rVV10": 4.45, "PBEsol": 4.34, "rev-vdW-DF2": 4.21}, {"member": "Rh", "note": "A reacted structure lies 1.4 eV lower in r²SCAN+rVV10. Its own record lists doubts.", "r²SCAN+rVV10": 2.64, "PBEsol": 2.64, "rev-vdW-DF2": 2.65}, {"member": "Ru", "note": "Its own record lists doubts.", "r²SCAN+rVV10": 3.44, "PBEsol": 3.42, "rev-vdW-DF2": 3.43}, {"member": "Ta", "note": "A reacted structure lies 5.4 eV lower in r²SCAN+rVV10. Its own record lists doubts.", "r²SCAN+rVV10": 3.73, "PBEsol": 3.59, "rev-vdW-DF2": 3.54}, {"member": "Ti", "note": "A reacted structure lies 3.1 eV lower in r²SCAN+rVV10. Its own record lists doubts.", "r²SCAN+rVV10": 1.89, "PBEsol": 1.83, "rev-vdW-DF2": 1.83}, {"member": "W", "note": "Its flat form's atoms differ in height by 1.0 Å, so that form isn't a level layer. A reacted structure lies 2.1 eV lower in r²SCAN+rVV10. Its own record lists doubts.", "r²SCAN+rVV10": 4.66, "PBEsol": 4.51, "rev-vdW-DF2": 4.33}, {"member": "Zn", "note": "Its heaped form is an upright chain, and not a compact mound.", "r²SCAN+rVV10": 1.22, "PBEsol": 1.12, "rev-vdW-DF2": 0.82}]}]}